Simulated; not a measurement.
{"formula": "LiCmTiO4", "space_group": "P4/nmm", "property": "orbital make-up of the electronic states", "method": {"name": "r²SCAN, with Löwdin's projections of the states", "program": "our DFT code", "known_error": "In our tests on 61 crystals, our DFT code and VASP agreed within 0.05 eV on a centre and 1 point on a share nine times in ten, but another choice of orbitals often changes a share by 10 to 60% of itself, and typically moves a centre by 0.1 eV, or by 0.3 for an early metal's d and 0.7 for a metal's p."}, "notes": ["Our DFT code projects the states on free atoms' orbitals, made orthogonal by Löwdin's method, and our own script averages over energy, so counts and shares are approximate.", "A shell's centre is the mean energy of the middle 80% of its filled states, over all its element's atoms, and its marks are the means around their 10% and 90% points. Its count includes its share of the bonds, so a formally empty shell has one too.", "What a shell has below the lowest energy that is counted, as in the 2s bands of N, O and F, is left out, so its count can be short.", "Energies are from the valence-band top, and states are counted down to −12 eV. A shell may have gaps between its marks, so its centre is a mean and needn't be a level. Weight in a distant band can pull a mark far out, and the centre too.", "In reality the 5f states of Cm are much changed by spin–orbit coupling and by correlation, which are left out, so their figures are only a rough guide.", "The shares of the highest filled and the lowest empty state are means over any states that are degenerate with them. Those within 0.3 eV can differ, since a flatter band nearby can outweigh that state.", "The rest of the states lies in shells that aren't named, such as most elements' outer s, or in no orbital, as between the atoms. Most metals' empty p shells aren't projected on, so their neighbours' counts and shares take in part of that weight.", "The d shell of Cm is wide enough to take in part of the neighbours' states, so its weight in the filled states can be too high.", "The remaining notes are on the crystal's structure and ground state.", "Nearly all the compounds of Cm from which the hull is built are copies of like elements' compounds, so a missing competing phase is likelier than usual.", "The gap in r²SCAN is typically 20 to 30% too narrow, by our tests.", "With spin–orbit coupling a gap in r²SCAN is usually too narrow, so it needn't be nearer the real one than the gap without.", "r²SCAN can choose the wrong magnetic order, or give one to a crystal that really has none."], "structure": {"origin_choice": 2, "cell": {"a": 3.71, "c": 12.065}, "sites": [["Li", "2a", 0.75, 0.25, 0], ["Cm", "2c", 0.25, 0.25, 0.3844], ["Ti", "2c", 0.25, 0.25, 0.7907], ["O", "2c", 0.25, 0.25, 0.5753], ["O", "2c", 0.25, 0.25, 0.9384], ["O", "4f", 0.75, 0.25, 0.2502]], "relaxed_in": "r²SCAN", "starting_structure": "a guess, made by putting other elements into another crystal's structure, with its cell estimated from like compounds, by learned potentials and a fit to DFT's volumes"}, "values": {"filled_shells": {"Cm 6d": {"electrons_per_atom": 1.2, "centre_eV": -3.2, "lower_mark_eV": -5.0, "upper_mark_eV": -1.3}, "Cm 5f": {"electrons_per_atom": 7.1, "centre_eV": -1.1, "lower_mark_eV": -2.4, "upper_mark_eV": -0.5}, "Ti 3d": {"electrons_per_atom": 2.0, "centre_eV": -4.33, "lower_mark_eV": -5.3, "upper_mark_eV": -2.7}, "O 2p": {"electrons_per_atom": 4.9, "centre_eV": -3.17, "lower_mark_eV": -5.0, "upper_mark_eV": -1.3}}, "shares_within_0.3_eV_of_the_valence_band_top_percent": {"Cm 5f": 54, "O 2p": 42, "Cm 6d": 2, "the rest": 1}, "shares_within_0.3_eV_of_the_conduction_band_bottom_percent": {"Ti 3d": 94, "O 2p": 3, "Cm 5f": 2, "Cm 6d": 1}, "shares_of_the_highest_filled_state_percent": {"Cm 5f": 51, "O 2p": 46, "Cm 6d": 2, "the rest": 1}, "shares_of_the_lowest_empty_state_percent": {"Ti 3d": 97, "Cm 5f": 1, "Cm 6d": 1}}, "ground_state": {"method": "r²SCAN", "program": "our DFT code", "energy_above_hull_meV_per_atom": 21, "magnetic_order": "antiferromagnetic"}, "run_times": {"this_property": ["Our DFT code, r²SCAN single point with density of states (28 atoms, 75 k-points, 605-point k-mesh for the density of states, spin-polarised): 61 s on 16 vCPUs (Intel Xeon)."]}}